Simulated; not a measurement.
{"reaction": "Ir(acac)(cod) + SiH2I2 → Ir(cod)I + SiH2IOC(CH3)(CHC(CH3)(O))", "what": "Exchange of ligands in the gas: acac on Ir changes places with I on the Si of SiH2I2.", "abbreviations": {"acac": "acetylacetonate, C5H7O2", "cod": "1,5-cyclooctadiene, C8H12"}, "about": "One reaction of two uncharged molecules in the gas. The first is a precursor for atomic layer or chemical vapour deposition, a fragment of one or the product of its earlier exchanges, and the other a co-reactant, etchant, by-product or radical that it may meet. Such reactions run where doses overlap, and are only analogues of those on a surface. The reaction was listed by rule, so the same pair may react faster in another way, and its molecules may never have been made. Each is taken as a monomer, though some, such as BH3 and many of Al's, dimerise. Formulas show which atoms are joined, and no multiple bonds.", "method": {"program": "PySCF 2.15.1, in Gaussian basis sets with density fitting. Elements beyond Kr have scalar-relativistic core potentials, and lighter ones no relativity.", "search": "The learned potential OrbMol-v2 searched each molecule's shapes, conformers and spins. It sought the path from random guesses with the bonds half made, and by drawing the free molecules together, and followed each saddle down on both sides. Isomers of one complex are taken to interconvert freely.", "structures": "The lowest few forms of each molecule and the lowest path's saddles were relaxed in ωB97X-D3(BJ), in def2-TZVP with def2-SVP on C and H. So were that path's intermediates, and the reactants' complex and the deepest one where the potential binds them by over 34 kJ/mol, in one whole spin. That functional also gave the harmonic vibrations (by finite differences), the dipoles, the Mayer bond orders and the Hirshfeld charges, whose free atoms are spherical, spin-restricted Hartree–Fock ones.", "energies": "Single points on those structures in def2-TZVPD, with no counterpoise correction. ωB97M-V is the main method, and each molecule has the spin that is lowest in it. Open shells are unrestricted, and so is a singlet saddle, pair's complex or molecule with a partly filled d shell, where ωB97X-D3(BJ) finds that lower. Those states were tested for stability only in that functional, from which the others start. The d⁰ molecules of Cr, Ru and Os were tested too, unless a doubt says otherwise, but are taken as open shells only where all four functionals prefer that by 8 kJ/mol or more, since exact exchange favours it. Other singlet molecules are restricted and untested. r²SCAN has no exact exchange, and usually puts barriers too low. Spin–orbit coupling is left out, but for the levels of free O, OH and halogen atoms, which are from separate first-order PBE0 runs in our DFT code.", "thermal_terms": "Ideal gases at 1 bar, of rigid rotors with unscaled harmonic vibrations, each in one conformer. The entropy of modes under about 100 cm⁻¹ is damped by Grimme's formula. All the methods share these terms.", "rates": "Transition-state theory from the free reactants over each saddle, with Eckart's tunnelling. That is in series with their meeting, as hard spheres 5 Å across, and with the products' parting, by detailed balance with such a meeting (or for a single product, with its falling apart at kT/h). They're forward rates, in the limit of high pressure, with any complex in a steady state. An error of 10 kJ/mol changes one eightfold at 300 °C. The shared entropies' error can be tenfold too, and isn't in the spread."}, "known_errors": ["Against measurements on small molecules, ωB97M-V missed three of our five marks. Its reaction enthalpies are off by 7 kJ/mol on average (8%) in 27 cases with no transition metal, which passed, and by 20 (24%) in 14 with one, which missed. Its 16 rates of abstraction are off threefold on average, which passed. Its 12 other rates are off twentyfold, and their changes between like cases by 106%, which missed. The worst are its only two of transition metals: Ti(NMe2)4 with NH3 is ten million times too slow, for no known reason, and Fe(CO)4 with H2, which changes spin, 20,000 times too fast. Its 20 activation energies are off by 7 kJ/mol (42%), which missed. In that order CCSD(T), which lacks that Ti case, is off by 6%, 16%, elevenfold, eightfold and 21%. Four more cases have no calculated rate. Nearly all the rates are of silanes and germanes, and none is of Mo, W, Ru, Rh or Ir, nor of an exchange between centres, a silylation, an addition to an oxo or a transfer of O.", "In 47 random cases with a rate, most of them small, a separate search from other random starts gave one over ten times higher in 1 (2%), by 300,000 times, and over ten times lower in 2.", "DFT refines only the potential's lowest saddle for a stage, unless that fails. "], "molecules": {"Ir(acac)(cod)": {"spin": "singlet", "reacting_bonds": ["Ir–O 2.06 Å, order 0.44; summed over that group's 2 donor atoms, 0.87"], "charges_e": ["Ir +0.20"], "dipole_D": 1.87, "symmetry_number": 2}, "SiH2I2": {"spin": "singlet", "reacting_bonds": ["Si–I 2.41 Å, order 1.18"], "charges_e": ["Si +0.24"], "dipole_D": 0.84, "symmetry_number": 2}, "Ir(cod)I": {"spin": "singlet", "reacting_bonds": ["Ir–I 2.57 Å, order 0.88"], "charges_e": ["Ir +0.19"], "dipole_D": 5.0, "symmetry_number": 1}, "SiH2IOC(CH3)(CHC(CH3)(O))": {"spin": "singlet", "reacting_bonds": ["Si–O 1.72 Å, order 0.88; summed over that group's 2 donor atoms, 1.44"], "charges_e": ["Si +0.33"], "dipole_D": 8.19, "symmetry_number": 1}}, "reaction_enthalpy_at_298_K_kJ_mol": {"ωB97M-V": 43.8, "PW6B95-D3(BJ)": 35.0, "PBE0-D3(BJ)": 40.3, "r²SCAN-D4": 45.7, "range": "10.7 kJ/mol, 26% of their mean size", "signs": "agree"}, "of_which_zero_point_kJ_mol": 1.0, "reaction_entropy_at_298_K_J_mol_K": 27.4, "ωB97M-V_reaction_free_energy_at_1_bar_kJ_mol": {"100 °C": 33.7, "200 °C": 31.2, "300 °C": 28.8, "400 °C": 26.4}, "paths": [{"whole_spin": "singlet", "tries": 296, "path": "The lowest found. A lower one may exist.", "stages": [{"no_saddle_in_DFT": "The potential has one between the reactants' complex and an intermediate with both the old and the new bonds. DFT converged no saddle from it.", "electronic_energy_of_the_potentials_saddle_over_the_free_reactants_kJ_mol": {"ωB97M-V": 13.9, "PW6B95-D3(BJ)": 11.3, "PBE0-D3(BJ)": 19.0, "r²SCAN-D4": 31.6, "range": "20.3 kJ/mol, 107% of their mean size", "signs": "agree"}}, {"saddle_between": "an intermediate with both the old and the new bonds and the products' complex, by descents on the potential, whose saddle is like this one", "imaginary_mode_cm-1": "66i", "enthalpy_over_the_free_reactants_at_298_K_kJ_mol": {"ωB97M-V": 50.5, "PW6B95-D3(BJ)": 49.7, "PBE0-D3(BJ)": 53.7, "r²SCAN-D4": 66.3, "range": "16.6 kJ/mol, 30% of their mean size", "signs": "agree"}, "of_which_zero_point_kJ_mol": 4.8, "entropy_at_298_K_J_mol_K": -207.8, "parting": ["Ir–O 2.14 Å, order 0.33; summed over that group's 2 donor atoms, 0.48", "Si–I 2.62 Å, order 0.85"], "forming": ["Ir–I 2.84 Å, order 0.34", "Si–O 1.85 Å, order 0.62"], "charge_on_the_first_reactants_atoms_e": 0.19, "structure_Å": "Ir 0.00 0.00 0.00; C -4.35 -0.46 0.76; H -4.78 0.51 1.05; H -5.10 -1.04 0.22; H -4.07 -0.97 1.69; C -3.11 -0.26 -0.07; O -2.12 0.44 0.51; C -3.02 -0.79 -1.32; H -3.91 -1.30 -1.69; C -1.91 -0.72 -2.25; C -2.21 -1.01 -3.70; H -2.88 -0.22 -4.10; H -1.29 -1.04 -4.28; H -2.75 -1.97 -3.79; O -0.73 -0.46 -1.95; C 0.20 -0.76 1.92; H -0.78 -0.73 2.42; C 0.89 0.49 1.83; H 0.39 1.34 2.31; C 2.41 0.60 1.75; H 2.73 1.53 2.24; H 2.87 -0.21 2.33; C 2.90 0.59 0.29; H 3.93 0.18 0.22; H 2.96 1.63 -0.07; C 1.95 -0.15 -0.63; H 2.03 0.14 -1.69; C 1.44 -1.47 -0.37; H 1.13 -2.05 -1.24; C 1.88 -2.29 0.84; H 2.89 -1.99 1.15; H 1.95 -3.35 0.55; C 0.87 -2.12 1.98; H 0.08 -2.89 1.89; H 1.34 -2.28 2.97; I -2.68 1.34 3.43; Si -2.36 2.19 1.08; H -1.97 3.51 1.63; H -3.67 2.38 0.43; I -0.55 2.68 -0.74"}], "lowest_complexes_found": [{"what": "the products' complex", "enthalpy_over_the_free_reactants_at_298_K_kJ_mol": {"ωB97M-V": -98.1, "PW6B95-D3(BJ)": -104.5, "PBE0-D3(BJ)": -96.7, "r²SCAN-D4": -80.3, "range": "24.2 kJ/mol, 26% of their mean size", "signs": "agree"}, "entropy_at_298_K_J_mol_K": -187.0, "parting": ["Ir–O 3.57 Å, order 0.00", "Si–I 3.78 Å, order 0.05"], "forming": ["Ir–I 2.65 Å, order 0.71", "Si–O 1.72 Å, order 0.89; summed over that group's 2 donor atoms, 1.60"], "other_bonds_between_the_two": ["Ir–I 2.67 Å, order 0.52"], "charge_on_the_first_reactants_atoms_e": 0.13}, {"what": "the reactants' complex", "enthalpy_over_the_free_reactants_at_298_K_kJ_mol": {"ωB97M-V": -29.1, "PW6B95-D3(BJ)": -34.1, "PBE0-D3(BJ)": -29.6, "r²SCAN-D4": -23.8, "range": "10.3 kJ/mol, 35% of their mean size", "signs": "agree"}, "entropy_at_298_K_J_mol_K": -172.7, "parting": ["Ir–O 2.05 Å, order 0.45; summed over that group's 2 donor atoms, 0.90", "Si–I 2.41 Å, order 1.16"], "forming": ["Ir–I 4.42 Å, order 0.00", "Si–O 3.73 Å, order 0.00"], "charge_on_the_first_reactants_atoms_e": 0.03}]}], "rates": {"°C": [100, 200, 300, 400], "log10_rate_constant_cm3_per_molecule_and_s": {"ωB97M-V": [-24.4, -22.8, -21.8, -21.0], "PW6B95-D3(BJ)": [-24.3, -22.7, -21.7, -20.9], "PBE0-D3(BJ)": [-24.9, -23.2, -22.1, -21.3], "r²SCAN-D4": [-26.6, -24.6, -23.2, -22.2], "range": [2.3, 1.9, 1.5, 1.3]}, "ωB97M-V_log10_chance_per_collision": [-14.7, -13.1, -12.1, -11.4], "ωB97M-V_limited_at_300_°C_by": "a saddle", "ωB97M-V_tunnelling_factor_at_the_highest_saddle": [1.0, 1.0, 1.0, 1.0]}, "doubts": ["Some of these results are doubtful; see the notes after them."], "notes_on_the_results": {"doubts": ["A stage of the singlet path has no saddle in DFT, and its rate takes that stage to be no bottleneck."]}, "run_times": ["search over shapes, conformers and spins, with the learned potential OrbMol-v2 (35 atoms): 185 s on 16 vCPUs (AMD EPYC).", "ωB97X-D3(BJ) relaxations and vibrations, and single points in four functionals, in PySCF (35 atoms): 6,619 s on 16 vCPUs (AMD EPYC).", "search over shapes, conformers and spins, with the learned potential OrbMol-v2, 3 runs (5 to 22 atoms): 13 to 67 s each on 4 vCPUs (AMD EPYC, Intel Xeon).", "ωB97X-D3(BJ) relaxations and vibrations, and single points in four functionals, in PySCF (5 atoms): 118 s on 4 vCPUs (AMD EPYC).", "ωB97X-D3(BJ) relaxations and vibrations, and single points in four functionals, in PySCF, 2 runs (18 to 22 atoms): 1,119 to 3,077 s each on 8 vCPUs (Intel Xeon).", "search for a reaction's path, with the learned potential OrbMol-v2, 2 runs (40 atoms): 3,380 to 5,329 s each on 16 vCPUs (AMD EPYC, Intel Xeon).", "a saddle search in PySCF, with no result as it passed its time limit: 60,004 s on 32 vCPUs (Intel Xeon).", "ωB97X-D3(BJ) saddle search and vibrations, and single points in four functionals, in PySCF (40 atoms): 40,837 s on 60 vCPUs (Intel Xeon).", "ωB97X-D3(BJ) saddle search and vibrations, and single points in four functionals, in PySCF (40 atoms): 14,967 s on 32 vCPUs (AMD EPYC).", "ωB97X-D3(BJ) relaxation of a complex, its vibrations, and single points in four functionals, in PySCF, 3 runs (40 atoms): 13,010 to 18,706 s each on 32 vCPUs (AMD EPYC, Intel Xeon)."]}